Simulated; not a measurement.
{"formula": "La11Y5O24", "space_group": "C2", "property": "band gap", "method": {"name": "HSE06, without phonons or spin–orbit coupling, but for the values that name the coupling", "program": "dft"}, "notes": ["Coordinates of k are in the reciprocal axes of the conventional cell."], "structure": {"cell": {"a": 15.718, "b": 11.13, "c": 11.132, "beta": 134.73}, "sites": [["La", "2a", 0, 0, 0], ["La", "2a", 0, 0.4984, 0], ["La", "2b", 0, 0.937, 0.5], ["La", "4c", 0.2164, 0.4661, 0.4687], ["La", "4c", 0.22, 0.9683, 0.9707], ["La", "4c", 0.2474, 0.7151, 0.7157], ["La", "4c", 0.2494, 0.2198, 0.779], ["Y", "2b", 0, 0.4321, 0.5], ["Y", "4c", 0.0005, 0.2191, 0.7487], ["Y", "4c", 0.0018, 0.7154, 0.7498], ["O", "4c", 0.0895, 0.5838, 0.4798], ["O", "4c", 0.0953, 0.8442, 0.9792], ["O", "4c", 0.0965, 0.0921, 0.7115], ["O", "4c", 0.0962, 0.3439, 0.2123], ["O", "4c", 0.1237, 0.3587, 0.7713], ["O", "4c", 0.1267, 0.0831, 0.2828], ["O", "4c", 0.1263, 0.8492, 0.4712], ["O", "4c", 0.1269, 0.5836, 0.974], ["O", "4c", 0.1284, 0.3151, 0.5094], ["O", "4c", 0.1344, 0.1244, 0.0101], ["O", "4c", 0.1348, 0.6225, 0.2612], ["O", "4c", 0.1353, 0.8141, 0.7584]], "relaxed_in": "r²SCAN", "starting_structure": "a guess, made by putting other elements into another crystal's structure, and relaxing or resizing it with learned potentials"}, "values": {"band_gap_eV": 4.61, "gap_type": "indirect", "valence_top_at": "zone-boundary point k = (1, 0, 0)", "conduction_bottom_at": "Γ", "least_direct_gap_eV": 4.82, "least_direct_gap_at": "Γ", "band_gap_with_spin_orbit_eV": 4.6}, "ground_state": {"method": "r²SCAN", "program": "dft", "energy_above_hull_meV_per_atom": 26, "band_gap_eV": 3.56, "magnetic_order": "none"}, "notes_on_the_results": {"notes": ["The gap with spin–orbit coupling is HSE06's, less the 0.01 eV that the coupling takes from the gap in r²SCAN on this structure."], "on_the_method": {"known_error": "In our tests on crystals other than halides to which it gave 4 to 6 eV, HSE06 missed 14 measured band gaps by 0.4 eV on average, nearly always too narrow, and 28 edges of absorption by as much, either way."}}, "run_times": {"this_property": ["HSE06 single point (40 atoms, 2×2×2 k-mesh): 33 s on 32 vCPUs (AMD EPYC).", "r²SCAN+SOC single point with band energies (40 atoms, 16 k-points, with a search for the band edges over many further k-points): 4.9 min on 16 vCPUs (AMD EPYC).", "Together these used 96 vCPU-minutes.", "Of these, the runs added for a study of the band edges with spin–orbit coupling (methods run: r²SCAN+SOC) used 78 vCPU-minutes.", "A calculation may also rest on runs that weren't added for it."]}}